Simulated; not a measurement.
{"formula": "Ba5Sn2As", "space_group": "I4/mcm", "property": "plasma frequency and Fermi velocity", "method": {"name": "r²SCAN", "program": "The DFT code and BoltzTraP2 26.3.1", "known_error": "In our tests on 28 metals, its plasma frequencies missed the measured ones by 13% in the median and were mostly too high, most of all in the magnets Fe and FeSn, at 1.7 and 2.6 times the measured."}, "notes": ["BoltzTraP2 interpolated the bands from 288 irreducible k-points. The sums over the Fermi surface are at 300 K, without spin–orbit coupling. The plasma frequency is Drude's, unscreened. All electrons are taken to have one mean free path λ, which isn't calculated. Correlations that make electrons heavier are left out.", "These are the figures of the magnetic order that is given, and can change much with that order."], "caution": "Some of these results are doubtful; see the notes after them.", "values": {"plasma_frequency_eV": 0.33, "rms_fermi_velocity_1e5_m_per_s": 2.68, "resistivity_times_mean_free_path_1e-16_ohm_m2": null, "lowest_plasma_frequency_eV": 0.23, "highest_plasma_frequency_eV": 0.46, "resistivity_times_mean_free_path_along_best_axis_1e-16_ohm_m2": 891, "resistivity_times_mean_free_path_along_worst_axis_1e-16_ohm_m2": null, "spin_polarisation_of_current_percent": 95}, "structure": {"cell": {"a": 8.994, "c": 16.233}, "sites": [["Ba", "4c", 0, 0, 0], ["Ba", "16l", 0.1754, 0.6754, 0.1488], ["Sn", "8h", 0.3842, 0.8842, 0], ["As", "4a", 0, 0, 0.25]], "relaxed_in": "r²SCAN", "starting_structure": "a guess, made by putting other elements into a known structure and scaling its cell"}, "ground_state": {"method": "r²SCAN", "program": "dft", "energy_above_hull_meV_per_atom": 77, "magnetic_order": "ferromagnetic", "kind_of_order_is_decided_in_this_method": false}, "notes_on_the_results": {"notes": ["The plasma frequency is 0.23 eV in the ab plane and 0.46 along c, with a root mean square of 0.33.", "The resistivity times λ is 2300 × 10⁻¹⁶ Ω m² in the ab plane and 891 along c, with a harmonic mean of 1500. A product of over 999 isn't given as a value, since it is only rough, and the k-mesh's noise can make it far too low.", "The mean plasma frequency is 0.32 eV for the majority spin and 0.05 eV for the minority spin, which add in squares. In these sums the two spins have 0.02 and 0.00 states per eV and atom. With one relaxation time, the current's spin polarisation is 95%, in favour of the majority spin.", "In this method it has few carriers, whose number rests on a slight overlap of the bands, so these figures are only rough.", "The remaining notes are on the crystal's structure and ground state.", "The magnetic order is undecided, since a rougher run with opposed spins, which are slight within the atomic spheres, ended near or below parallel spins and wasn't followed up. DFT often gives a metal weak moments that the real one lacks, so this one's may not be real."]}, "run_times": {"this_property": ["r²SCAN single point with band energies, 7 runs (16 atoms, 147 k-points, spin-polarised): from 21 s (bands at 20 k-points) to 2.4 min (bands at 320 k-points) on 16 vCPUs (AMD EPYC), summing to 9.9 min.", "BoltzTraP2, band interpolation and Boltzmann transport, 4 runs (16 atoms): from 3 s (14 bands, 20 irreducible k-points) to 4 s (14 bands, 288 irreducible k-points) on 4 vCPUs (Intel Xeon), summing to 13 s.", "Together these used 2.7 vCPU-hours."]}}